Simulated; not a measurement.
{"series": "Core-level shifts of the host's atoms around a guest on a site of Si next to Ge on a site of Si in α-quartz SiO₂", "what_changes": "the guest and the charge, and with them at times the shape or the kind of site", "about": "These values are gathered from the members' own records, and the series may have further members that aren't given here. A pair of members is compared in the methods that have both. The methods disagree on it if two put it in opposite orders, each by more than any stated margin, and it's otherwise too close to tell if one is within that margin. Signs are counted likewise. A percentage is null where the mean size is within the margin. Agreement between methods doesn't show that they're right.", "quantities": [{"quantity": "the O 1s shift of any O that is bonded to H, or else of the defect's own O, or else of the one whose bonds it changes most, or if our count of bonds finds none, of the one within 5.5 Å that has the largest initial-state shift, against its own site in the perfect crystal (or, if it's on none, the mean of the sites), in eV", "methods_and_checks": ["Each is a ΔSCF shift in VASP, with a whole core hole, on r²SCAN's structure in a cell of 144 sites, and is positive for a higher binding energy. A small v is a vacancy. This method missed its lab check: r²SCAN's shifts of hosts' atoms were a mean 56% off those measured for the same bonds at surfaces, at interfaces and in films, mostly too large at charged defects and too small at neutral ones, and its shifts of guests were 89% off. That of Si–H in silicon had the wrong sign, and no metal's line was checked."], "members": [{"member": "Al_Si–Ge_Si(-1)", "note": "The O is on or near a site of its own, 1.7 Å from the nearest part of the defect, and has 1 Ge at 1.70 Å and 1 Al at 1.74 Å.", "r²SCAN": -2.32, "HSE06": -2.32, "PBEsol": -2.24}, {"member": "As_Si–Ge_Si(+1)", "note": "The O is on or near a site of its own, 1.7 Å from the nearest part of the defect, and has 1 As at 1.68 Å and 1 Ge at 1.80 Å.", "r²SCAN": 1.82, "HSE06": 1.9, "PBEsol": 1.75}, {"member": "As_Si–Ge_Si(-1)", "note": "The O is on or near a site of its own, 1.7 Å from the nearest part of the defect, and has 1 Ge at 1.72 Å and 1 As at 1.82 Å.", "r²SCAN": -2.05, "HSE06": -2.04, "PBEsol": -2.0}, {"member": "B_Si–Ge_Si(-1)", "note": "The O is on or near a site of its own, 1.5 Å from the nearest part of the defect, and has 1 B at 1.49 Å and 1 Ge at 1.71 Å.", "r²SCAN": -2.15, "HSE06": -2.15, "PBEsol": -2.05}, {"member": "C_Si–Ge_Si(0)", "note": "The O is on or near a site of its own, 1.4 Å from the nearest part of the defect, and has 1 C at 1.41 Å and 1 Ge at 1.77 Å.", "r²SCAN": 0.23, "HSE06": 0.28, "PBEsol": 0.25}, {"member": "Ga_Si–Ge_Si(-1)", "note": "The O is on or near a site of its own, 1.7 Å from the nearest part of the defect, and has 1 Ge at 1.70 Å and 1 Ga at 1.83 Å.", "r²SCAN": -2.3, "HSE06": -2.29, "PBEsol": -2.2}, {"member": "Ge_Si–Ge_Si(0)", "note": "The O is on or near a site of its own, 1.7 Å from the nearest part of the defect, and has 2 Ge at 1.74 Å.", "r²SCAN": -0.3, "HSE06": -0.25, "PBEsol": -0.26}], "agreement": {"margin": 0.1, "all methods": {"on_each_member's_sign": {"agree": 7, "disagree": 0}, "on_each_pair's_order": {"agree": 19, "disagree": 0, "too_close_to_tell": 2}}, "HSE06 against r²SCAN": {"on_each_member's_sign": {"agree": 7, "disagree": 0}, "on_each_pair's_order": {"agree": 19, "disagree": 0, "too_close_to_tell": 2}, "mean_difference": 0.0286, "mean_absolute_difference_as_percent_of_the_mean_size": 1.8, "mean_absolute_difference_in_changes_between_members_as_percent_of_their_mean_size": 2.0}, "PBEsol against r²SCAN": {"on_each_member's_sign": {"agree": 7, "disagree": 0}, "on_each_pair's_order": {"agree": 19, "disagree": 0, "too_close_to_tell": 2}, "mean_difference": 0.0457, "mean_absolute_difference_as_percent_of_the_mean_size": 4.1, "mean_absolute_difference_in_changes_between_members_as_percent_of_their_mean_size": 3.7}}}]}